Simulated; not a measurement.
{"film": "amorphous InGaZnO₄ of low density (5.24 g/cm³)", "defect": "an added N₂ molecule", "series": "N₂ molecules in amorphous InGaZnO₄ of low density (5.24 g/cm³), from site to site", "method": "Plane-wave PAW DFT in our DFT code, at the one k-point (¼, ¼, ¼) and at the film's own fixed lattice. r²SCAN found the structures, with the middle of a smooth cutoff at 330 eV in the searches and then at 540 eV. HSE06, DD-PBE0 and HISS are single points at those structures, at 510 eV. DD-PBE0 has 1/ε∞ = 0.307 of exact exchange, by the film's calculated ε∞, and HISS is a double range-separated hybrid. An even number of electrons was relaxed without spin, and then tested for a lower magnetic state in r²SCAN, but not in the hybrids. \"HSE06, relaxed\" is no single point, but has each structure converged again in HSE06. At each charge DFT relaxed starting structures about the site. Where a first round of those gave a form of the wanted sort, with an even number of electrons, a learned potential proposed more. The lowest form of that sort was taken, which needn't be the lowest in the cell. Where hops were searched, it then settled, step by step, into any lower minimum that it reaches with its charge kept, either over less than 0.2 eV or, if that minimum is no hop away, by a way no higher than its lowest hop. The film wasn't annealed about it. Only whole, neutral N₂ was searched. The first starts lay within about 3.5 Å of the chosen O, and were followed wherever they relaxed to. No dispersion correction was added, which would lower a molecule's energy in the film. Its turning and rattling are treated as harmonic vibrations, which is crude in a wide void. A hop moves the defect by over 1.5 Å, or changes which anions are bonded to each other. It keeps its charge all the way, and in r²SCAN has a barrier back of at least 0.15 eV. Ways on which the charge leaves for a band weren't aimed at, and don't count. A hop may only cross the void that it's in, and leaving that can take several times as much, so the lowest doesn't show how mobile it is. It starts beside its cell's widest void, so the barriers to leaving that are probably higher than those between narrower places. A hop's barrier is r²SCAN's highest saddle over the start, with no zero-point energy or correction for images. Where it has several, those within 0.1 eV of that one were tested too, and some lower ones, as where its prefactor is large. Its rate adds the waiting time over any of them that lengthens the wait by a quarter or more in some method. An untested one may still be the slowest. A rate is along that one way, and counts no time in any minimum but the start. A hop's end may fall further. A single hop may be undone, so these aren't the activation energies of diffusion. Climbing-image nudged elastic bands (NEBs) ran towards the likeliest neighbouring minima. A saddle was sought at each hump, and any that converged was relaxed down both sides, until saddles, or NEBs with no hump, joined the two ends, or a few rounds had run. The lowest hops found are given, with each sort of end in turn. Rates are from harmonic transition-state theory with quantum modes and no thermal expansion, times Skodje and Truhlar's tunnelling factor for a parabolic barrier. A prefactor is one saddle's rate divided by exp(−barrier/kT), so it includes the zero-point energy, which the barrier leaves out. Every method's rate has r²SCAN's prefactor, in which any other mode within 15 cm⁻¹ of zero counts as 15. The modes are the whole cell's, at the lower cutoff. Structures and charges are r²SCAN's. A way that was still unjoined after a few rounds of NEBs was dropped, unless those put it under every joined hop, in which case more were run. In, Ga and Zn count as bonded to O, F or N within 2.65, 2.35 and 2.5 Å, and to Cl within 0.35 more. Two anions are bonded within 2.1 Å, or 2.3 with Cl. A metal's count of O leaves out an added O₂. Its bond to O is broken or made if it passes that length by 0.15 Å on both sides.", "film's_making": "The film is modelled by 8 cubic, periodic and stoichiometric cells of 168 atoms, with no surface and no hydrogen of their own. A learned potential cooled each from a melt, at 10 K/ps from 1,900 to 700 K, in a swollen box that it then released, which left it less dense, with wider voids. r²SCAN relaxed the cells to zero pressure, though a cube keeps a shear stress of about 1 GPa, and aged them: it put a vacancy (neutral, and +2) or a proton at each O, or a hydride beside each metal atom, relaxed, undid that and relaxed again, and kept any form that was over 0.04 eV lower with no O–O or metal–metal bond. A wider search can still find lower ones. A sputtered or ALD film isn't made so, and its structure may differ.", "known_errors": "At 14 sites of seven such defects in two compositions, r²SCAN's search was repeated with about twice the starts and paths. Two, of F and Cl in an O's place, found lower starts and hadn't ended. Of the others' 14 lowest barriers, eight stayed within 0.05 eV, and six fell, by 3 to 23%, so a lower hop is often missed. Converged again in cells four times as large, in r²SCAN at the lower cutoff, 13 barriers moved by 0.06 eV (root mean square; 4% of their mean), and one of them by about 20%. Another, which moves 26 atoms, didn't converge there. At the same structures, 94 r²SCAN barriers, none of them O₂'s, differed in VASP by 0.05 eV (root mean square; 4% of their mean), and the oxide ion's by 9%. Against the RPA at the same structures, 131 barriers of F, Cl, N₂ and the oxide ion differed by 8% in r²SCAN, 4% in HSE06, 5% in DD-PBE0 and 14% in HISS (root mean squares, over their mean of 1.3 eV). These defects' prefactors weren't tested, and nor was the harmonic approximation.", "lab_check": "We know of no measured barrier or rate that is surely this defect's, so these values are unchecked.", "cell": {"atoms": "In24 Ga24 Zn24 O96", "side_Å": 13.11, "film's_density_g/cm³": 5.24}, "site": "cell 2, site 76, an O that was chosen beside its cell's widest void", "charges": [{"charge": "0", "start": {"it_is": "an N₂ molecule", "bonds": ["N–N at 1.091 Å"], "its_anions": [{"atom": "N", "its_metals_(and_how_many_O_each_has)": "none", "Bader_charge_e": -0.02}, {"atom": "N", "its_metals_(and_how_many_O_each_has)": "In at 2.61 Å (4 O)", "Bader_charge_e": -0.01}]}, "search": "24 relaxations at neighbouring places, 6 NEBs and 4 saddles, some of which may be the same", "hops": [{"hop": "N₂ moves to another place", "its_move_Å": 6.42, "saddles_on_the_way": 1, "film's_change": {"furthest_move": "N by 6.46 Å", "move_over_0.5_Å": "2 N and 1 O"}, "saddle": {"its_unstable_mode_moves_most": "N", "bonds": ["N–N at 1.104 Å"], "its_anions": [{"atom": "N", "its_metals_(and_how_many_O_each_has)": "Zn at 2.49 Å (4 O), In at 2.51 Å (4 O)", "Bader_charge_e": -0.09}, {"atom": "N", "its_metals_(and_how_many_O_each_has)": "In at 2.36 Å (4 O)", "Bader_charge_e": -0.02}], "atoms_within_3.5_Å_of_the_moving_N_xyz": "N 0.00 0.00 0.00; N 0.49 -0.61 -0.78; Zn -0.87 2.02 -1.17; In 2.14 -0.99 0.86; O -1.97 0.39 -1.54; O 0.76 1.34 -2.08; Ga -2.32 -1.18 -0.61; O 0.46 -1.66 2.08; O -2.47 -0.54 1.10; O 0.47 2.75 0.11; O -1.02 -2.52 -0.74; O 2.79 0.68 -0.08; In -1.33 -0.47 2.79; Ga 2.04 2.26 -0.88", "imaginary_wavenumber_cm⁻¹": 84}, "end": {"it_is": "an N₂ molecule", "bonds": ["N–N at 1.099 Å"], "its_anions": [{"atom": "N", "its_metals_(and_how_many_O_each_has)": "In at 2.62 Å (5 O)", "Bader_charge_e": -0.07}, {"atom": "N", "its_metals_(and_how_many_O_each_has)": "Zn at 2.42 Å (4 O)", "Bader_charge_e": -0.04}]}, "end_over_the_start_eV": {"r²SCAN": 1.44, "HSE06": 1.59, "DD-PBE0": 1.58, "HISS": 1.61, "HSE06, relaxed": 1.58}, "barrier_eV": {"r²SCAN": 3.08, "HSE06": 3.33, "DD-PBE0": 3.34, "HISS": 3.46, "HSE06, relaxed": 3.35}, "barrier's_range_across_methods": {"eV": 0.38, "percent_of_their_mean": 12}, "zero-point_change_eV": 0.0, "rates": {"100 °C": {"prefactor_THz": 0.17, "log10_of_the_rate_per_second": {"r²SCAN": -30.4, "HSE06": -33.8, "DD-PBE0": -33.9, "HISS": -35.6, "HSE06, relaxed": -34.0}, "range_in_decades": 5.2}, "250 °C": {"prefactor_THz": 0.15, "log10_of_the_rate_per_second": {"r²SCAN": -18.5, "HSE06": -20.9, "DD-PBE0": -21.0, "HISS": -22.2, "HSE06, relaxed": -21.0}, "range_in_decades": 3.7}, "400 °C": {"prefactor_THz": 0.15, "log10_of_the_rate_per_second": {"r²SCAN": -11.9, "HSE06": -13.8, "DD-PBE0": -13.8, "HISS": -14.8, "HSE06, relaxed": -13.9}, "range_in_decades": 2.9}}}], "notes": ["It also shifts to and from a neighbouring place, over less than 0.2 eV and with too low a barrier back to count as a hop."]}], "note_on_the_runs": "A run of rough relaxations has up to four, with the time of all and the steps of the longest.", "run_times": ["rough r²SCAN relaxations of a search, in our DFT code, 6 runs (170 atoms): 846 to 1,859 s each on 4 vCPUs (AMD EPYC, AMD EPYC 9755, Intel Xeon).", "rough r²SCAN bands, with their saddles and descents, in our DFT code, 6 runs (170 atoms): 148 to 4,790 s each on 4 vCPUs (AMD EPYC, AMD EPYC 9755, Intel Xeon).", "r²SCAN saddle search and single point, in our DFT code (170 atoms): 436 s on 8 vCPUs (AMD EPYC 9755).", "single points in HSE06, DD-PBE0, HISS, with the search for lower states, in our DFT code, 2 runs (170 atoms): 45 to 54 s each on one H100.", "HSE06 saddle search and single point, in our DFT code (170 atoms): 38 s on one H100.", "r²SCAN relaxation and single point, in our DFT code (170 atoms): 344 s on 8 vCPUs (AMD EPYC 9755).", "HSE06 relaxation and single point, in our DFT code (170 atoms): 29 s on one H100.", "the whole cell's rough r²SCAN force constants, by finite differences, in our DFT code, 2 runs (170 atoms): 219 to 220 s each on one H100."]}